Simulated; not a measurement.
{"series": "Wet etching of Si(NH₂)₂F–NHSiH₃ by HF₂⁻", "what_changes": "the number of explicit waters", "about": "These values are gathered from the members' own records, and the series may have further members that aren't given here. A pair of members is compared in the methods that have both. The methods disagree on it if two put it in opposite orders, each by more than any stated margin, and it's otherwise too close to tell if one is within that margin. Signs are counted likewise. A percentage is null where the mean size is within the margin. Agreement between methods doesn't show that they're right.", "quantities": [{"quantity": "the free-energy barrier at 25 °C, in kJ/mol, as the largest rise from the separate reactants, their complex or an intermediate", "methods_and_checks": ["Each cluster is a free molecule, whose name gives the bond that breaks after a dash, or as atoms 1 and 2 of its SMILES, and one step's rate isn't a film's etch rate. The functionals' values are def2-TZVPD single points by PySCF 2.15.1, in SMD water unless another continuum is named, on B3LYP-D4's structures, which a learned potential proposed, and with B3LYP-D4's vibrations. Any CCSD(T) is Psi4 1.11's DLPNO, with MP2's correction to the basis limit and ωB97M-V's solvation. The separate reactants are the cluster alone, and the etchant with its waters, each at 1 mol/L but for water, which is pure. Every method's barrier is along the path whose top is the lowest found by ωB97M-V, though it may start from a minimum beside that path, and every method's highest free energy is on that same path, which needn't be the lowest by the other methods. These calculations missed their check against measurements. ωB97M-V's barriers are 13 kJ/mol (17%) off on average for molecules in water, and order 49 of 53 clearly different pairs rightly, but its differences are about as far off as the measured ones are large. Against films' etch rates it's 27 kJ/mol (30%) off for Si, Ge and their compounds, and 44 (54%) too low for metals' oxides. It orders only 24 of 35 clear pairs of films rightly, and wrongly makes nitride faster than silica in dilute HF, and Ge slower than Si in H₂O₂.", {"for": ["no further water molecules", "1 further water molecule"], "about": "The continuum alone hydrates a small ion too weakly, so with few waters the separate reactants lie too high, by tens of kJ/mol where there are none, and the levels above them are too low. The barrier can still be much higher, with so little water to carry a proton or hydrate the group that leaves."}]}, {"quantity": "the path's highest free energy above the separate reactants at 25 °C, in kJ/mol", "methods_and_checks": ["Each cluster is a free molecule, whose name gives the bond that breaks after a dash, or as atoms 1 and 2 of its SMILES, and one step's rate isn't a film's etch rate. The functionals' values are def2-TZVPD single points by PySCF 2.15.1, in SMD water unless another continuum is named, on B3LYP-D4's structures, which a learned potential proposed, and with B3LYP-D4's vibrations. Any CCSD(T) is Psi4 1.11's DLPNO, with MP2's correction to the basis limit and ωB97M-V's solvation. The separate reactants are the cluster alone, and the etchant with its waters, each at 1 mol/L but for water, which is pure. Every method's barrier is along the path whose top is the lowest found by ωB97M-V, though it may start from a minimum beside that path, and every method's highest free energy is on that same path, which needn't be the lowest by the other methods. These calculations missed their check against measurements. ωB97M-V's barriers are 13 kJ/mol (17%) off on average for molecules in water, and order 49 of 53 clearly different pairs rightly, but its differences are about as far off as the measured ones are large. Against films' etch rates it's 27 kJ/mol (30%) off for Si, Ge and their compounds, and 44 (54%) too low for metals' oxides. It orders only 24 of 35 clear pairs of films rightly, and wrongly makes nitride faster than silica in dilute HF, and Ge slower than Si in H₂O₂.", {"for": ["no further water molecules", "1 further water molecule"], "about": "The continuum alone hydrates a small ion too weakly, so with few waters the separate reactants lie too high, by tens of kJ/mol where there are none, and the levels above them are too low. The barrier can still be much higher, with so little water to carry a proton or hydrate the group that leaves."}], "members": [{"member": "no further water molecules", "ωB97M-V": 34.4, "PBE0-D3(BJ)": 47.0, "r²SCAN-D4": 35.9, "LC-ωPBE-D3(BJ)": 48.1, "CCSD(T)": 32.6, "ωB97M-V in C-PCM": 34.6}, {"member": "1 further water molecule", "ωB97M-V": 40.3, "PBE0-D3(BJ)": 45.9, "r²SCAN-D4": 36.1, "LC-ωPBE-D3(BJ)": 49.0, "CCSD(T)": 45.2, "ωB97M-V in C-PCM": 44.8}, {"member": "2 further water molecules", "ωB97M-V": 56.3, "PBE0-D3(BJ)": 56.2, "r²SCAN-D4": 50.3, "LC-ωPBE-D3(BJ)": 61.5, "CCSD(T)": 61.7, "ωB97M-V in C-PCM": 57.6}, {"member": "3 further water molecules", "ωB97M-V": 48.2, "PBE0-D3(BJ)": 48.9, "r²SCAN-D4": 38.6, "LC-ωPBE-D3(BJ)": 50.7, "CCSD(T)": 58.5, "ωB97M-V in C-PCM": 57.4}, {"member": "4 further water molecules", "ωB97M-V": 42.8, "PBE0-D3(BJ)": 43.6, "r²SCAN-D4": 35.9, "LC-ωPBE-D3(BJ)": 48.6, "ωB97M-V in C-PCM": 47.9}, {"member": "6 further water molecules", "ωB97M-V": 40.3, "PBE0-D3(BJ)": 39.0, "r²SCAN-D4": 36.6, "LC-ωPBE-D3(BJ)": 35.9, "ωB97M-V in C-PCM": 55.1}], "agreement": {"margin": 4.0, "all methods": {"on_each_member's_sign": {"agree": 6, "disagree": 0}, "on_each_pair's_order": {"agree": 3, "disagree": 3, "too_close_to_tell": 9}}, "PBE0-D3(BJ) against ωB97M-V": {"on_each_member's_sign": {"agree": 6, "disagree": 0}, "on_each_pair's_order": {"agree": 7, "disagree": 1, "too_close_to_tell": 7}, "mean_difference": 3.05, "mean_absolute_difference_as_percent_of_the_mean_size": 8.0, "mean_absolute_difference_in_changes_between_members_as_percent_of_their_mean_size": 63.9}, "r²SCAN-D4 against ωB97M-V": {"on_each_member's_sign": {"agree": 6, "disagree": 0}, "on_each_pair's_order": {"agree": 5, "disagree": 0, "too_close_to_tell": 10}, "mean_difference": -4.82, "mean_absolute_difference_as_percent_of_the_mean_size": 12.2, "mean_absolute_difference_in_changes_between_members_as_percent_of_their_mean_size": 49.3}, "LC-ωPBE-D3(BJ) against ωB97M-V": {"on_each_member's_sign": {"agree": 6, "disagree": 0}, "on_each_pair's_order": {"agree": 6, "disagree": 1, "too_close_to_tell": 8}, "mean_difference": 5.25, "mean_absolute_difference_as_percent_of_the_mean_size": 15.4, "mean_absolute_difference_in_changes_between_members_as_percent_of_their_mean_size": 80.8}, "ωB97M-V in C-PCM against ωB97M-V": {"on_each_member's_sign": {"agree": 6, "disagree": 0}, "on_each_pair's_order": {"agree": 9, "disagree": 0, "too_close_to_tell": 6}, "mean_difference": 5.85, "mean_absolute_difference_as_percent_of_the_mean_size": 13.4, "mean_absolute_difference_in_changes_between_members_as_percent_of_their_mean_size": 71.7}, "CCSD(T) against ωB97M-V": {"on_each_member's_sign": {"agree": 4, "disagree": 0}, "on_each_pair's_order": {"agree": 5, "disagree": 0, "too_close_to_tell": 1}, "mean_difference": 4.7, "mean_absolute_difference_as_percent_of_the_mean_size": 12.5, "mean_absolute_difference_in_changes_between_members_as_percent_of_their_mean_size": 50.0}}}]}